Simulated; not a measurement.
{"material": "Pcca BiGaO₃(010) on R-3m AgScO₂(0001)", "family": "junctions of semiconductors and insulators", "design": {"substrate": "AgScO2", "film": "BiGaO3", "fit": 1}, "method": "One abrupt interface between two stoichiometric slabs in vacuum, at 0 K, with the film strained to the substrate. Indices are on the axes of each space group's standard setting. Each crystal was relaxed beforehand in r²SCAN+rVV10 in VASP. The learned potential PET-MAD ranked its faces and endings, and with D3 chose the arrangement, and but for magnetic metals and some other magnets set the film's thinning and inner displacements and each slab's far face, which DFT holds as they are. r²SCAN+rVV10 in our DFT code (PAW, 480 eV, dipole correction) relaxed up to 6 Å on each side of the interface, and the same atoms of each slab alone, for up to three pairs of endings. The values are those of the pair with the highest work of separation less the cost of its two cuts, which is the potential's less what the bare slabs gain in DFT. Band edges are those of the unstrained bulk crystals in HSE06, plus any spin–orbit shift from r²SCAN in VASP, lined up by the atoms' potentials in each slab's middle, and followed to the interface along any field there.", "check_against_measurements": {"summary": "The valence offsets were compared with published measurements on 103 pairs, whatever face was measured, and the conduction offsets on 40, many of them derived from measured gaps. They were 0.91 and 0.93 eV off (root mean square). Half of the valence offsets were within 0.38 eV, but 19 missed by over 1 eV, and the worst by 3.9 eV. Sorted afterwards, those with a face that is said to be made neutral by a partly filled plane, or with a warning of a field, did no better than predicting no change, and those with a gap of over 6 eV were about 1.2 eV off. The work and the dipole are unchecked. About a fifth of the library was added after this comparison: most of its magnets, ordered alloys and semimetals, every crystal of over 24 atoms, and those with Pr, Nd or a noble gas.", "properties": {"valence offset": {"bar": "missed, with a mean error in a change of 0.92 eV, against a bar of 0.35 and 1.76 for predicting no change", "least_change_taken_as_resolved": "0.95 eV"}, "conduction offset": {"bar": "missed, with a mean error in a change of 0.70 eV, against a bar of 0.35 and 1.42 for predicting no change", "least_change_taken_as_resolved": "0.95 eV"}}}, "known_limit": "Our DFT code often warns that a k-mesh, which is shifted off Γ, lacks the crystal's symmetry. For 107 bulk crystals with that warning, the HSE06 gaps were within 0.1 eV of VASP's. Its effect on the slabs is untested.", "warnings": ["Nothing tests how far the two crystals would react in time, or whether this interface could be grown. Other faces, endings or oxygen contents can give very different values."], "caution": "Some of these results are doubtful; see the notes after them.", "substrate": {"formula": "AgScO2", "space_group": "R-3m", "lattice_lengths_A": [3.199, 3.199, 18.572], "face": "(0001)", "cells_in_the_ending": 2, "outer_planes_before_relaxing": "Ag, O₂ at 2.1 Å", "on_the_relaxed_bare_face": "each element's outermost atom lies at a depth of 0.0 Å for Ag, 1.4 Å for O and 2.4 Å for Sc", "hse06_gap_eV": 3.52, "r2scan_rvv10_gap_without_spin_orbit_coupling_eV": 2.52, "spin_orbit_coupling_included": true, "bare_ionisation_energy_eV": 4.56, "bare_electron_affinity_eV": 1.04}, "film": {"formula": "BiGaO3", "space_group": "Pcca", "lattice_lengths_A": [5.413, 5.143, 9.878], "face": "(010)", "cells_in_the_ending": 1, "outer_planes_before_relaxing": "Bi₂, O₄ at 1.2 Å, O₂ at 1.9 Å, Ga₄ at 2.6 Å (the cut goes through a plane of Bi₄, and leaves it partly filled, with Bi₂)", "on_the_relaxed_bare_face": "each element's outermost atom lies at a depth of 0.0 Å for Bi, 0.7 Å for O and 2.2 Å for Ga", "note": "The lattice lengths are the unstrained crystal's, and the bare levels the strained film's.", "hse06_gap_eV": 2.94, "r2scan_rvv10_gap_without_spin_orbit_coupling_eV": 2.34, "spin_orbit_coupling_included": true, "bare_ionisation_energy_eV": 5.38, "bare_electron_affinity_eV": 2.44}, "fit": "1 cell of BiGaO₃(010) on 6 of AgScO₂(0001), with [100] along [1-100], in 53.2 Å² and 152 atoms; the film is strained by +2.4% and −2.8% in the plane and +0.6% along its normal", "values": {"valence_offset_eV": -0.48, "conduction_offset_eV": -1.06, "work_of_separation_J_per_m2": 1.5, "shortest_distance_across_A": 2.15, "interface_dipole_eV": 0.35, "alignment": "staggered (type II), with the lower conduction edge in BiGaO₃ and the higher valence edge in AgScO₂"}, "standard_errors": {}, "definitions": {"valence_offset_eV": "The film's valence edge less the substrate's.", "conduction_offset_eV": "The film's conduction edge less the substrate's.", "work_of_separation_J_per_m2": "The energy to part the interface into two relaxed slabs, with the film still strained.", "shortest_distance_across_A": "The shortest distance between an atom of the substrate and one of the film.", "interface_dipole_eV": "How far joining raises the film's levels against the substrate's, from where a common vacuum level puts them."}, "search": ["the learned potential PET-MAD, with D3's dispersion, relaxed 32 placings, and has a work of separation of 1.49 J/m² for this one", "AgScO₂(0001) is made neutral by a partly filled outer plane, and ends, before relaxing and in 2 cells of its face, in Ag, O₂ at 2.1 Å", "BiGaO₃ ends, before relaxing and in one cell of its face, in Bi₂, O₄ at 1.2 Å, O₂ at 1.9 Å, Ga₄ at 2.6 Å (the cut goes through a plane of Bi₄, and leaves it partly filled, with Bi₂)"], "other_endings": [], "bonding": "shortest distance across 2.15 Å (O–Ag, the film's atom first); contacts within 1.17 times their covalent radii and 0.7 Å of both atoms' shortest: O–Ag 7.5 per nm² at 2.15–2.46 Å, Ga–Ag 1.9 per nm² at 3.01 Å", "structure": {"cell_A": [[-4.799, -2.771, 0.0], [4.799, -8.312, 0.0], [0.0, 0.0, 51.2]], "symbols": "Ag O O Sc Sc O O Ag Ag O O Sc Sc O O Ag Ag O O Sc Sc O O Ag Ag O O Sc Sc O O Ag Ag O O Sc Sc O O Ag Ag O O Sc Sc O O Ag Ag O O Sc Sc O O Ag Ag O O Sc Sc O O Ag Ag O O Sc Sc O O Ag Bi Bi O O O O O O Ga Ga Ga Ga O O O O O O Bi Bi Bi Bi O O O O O O Ga Ga Ga Ga O O O O O O Bi Bi Bi Bi O O O O O O Ga Ga Ga Ga O O O O O O Bi Bi Bi Bi O O O O O O Ga Ga Ga Ga O O O O O O Bi Bi", "substrate_atoms": 72, "positions_from_the_learned_potential_A": [[-1.5, -6.4, 6.52], [-0.01, -5.54, 8.0], [-3.19, -5.53, 7.92], [1.58, -4.62, 8.93], [-1.58, -4.6, 9.05], [-1.63, -6.48, 10.02], [0.02, -3.68, 10.01], [0.0, -3.69, 12.07], [-1.6, -6.47, 12.07], [-0.0, -3.69, 14.14], [-1.6, -6.47, 14.14], [1.6, -2.77, 15.17], [0.0, -5.54, 15.17], [-1.6, -4.62, 16.2], [1.6, -4.62, 16.2], [1.6, -4.62, 18.26], [-1.6, -4.62, 18.26], [1.6, -4.63, 20.33], [-1.61, -4.62, 20.31], [-1.6, -6.46, 21.32], [-0.0, -3.72, 21.32], [-0.01, -5.55, 22.39], [1.58, -2.78, 22.36], [1.04, -4.25, 24.23], [-3.1, -3.63, 6.52], [-1.61, -2.77, 8.0], [0.01, -11.07, 7.92], [-0.02, -1.85, 8.93], [1.62, -10.14, 9.05], [-3.23, -3.71, 10.02], [3.22, -9.22, 10.01], [-1.6, -0.92, 12.07], [-3.2, -3.69, 12.07], [-1.6, -0.92, 14.14], [-3.2, -3.69, 14.14], [0.0, -0.0, 15.17], [-1.6, -2.77, 15.17], [-3.2, -1.85, 16.2], [0.0, -1.85, 16.2], [0.0, -1.85, 18.26], [-3.2, -1.85, 18.26], [-0.03, -1.86, 20.31], [1.59, -10.14, 20.32], [-3.23, -3.7, 21.27], [3.17, -9.19, 21.3], [-1.65, -2.78, 22.37], [-4.79, -2.78, 22.35], [-0.22, -1.89, 23.83], [0.1, -9.17, 6.52], [1.59, -8.31, 8.0], [-1.59, -8.3, 7.92], [3.18, -7.39, 8.93], [0.02, -7.37, 9.05], [-0.03, -9.25, 10.02], [1.62, -6.45, 10.01], [1.6, -6.47, 12.07], [0.0, -9.24, 12.07], [1.6, -6.47, 14.14], [-0.0, -9.24, 14.14], [3.2, -5.54, 15.17], [1.6, -8.31, 15.17], [0.0, -7.39, 16.2], [3.2, -7.39, 16.2], [3.2, -7.39, 18.26], [0.0, -7.39, 18.26], [3.2, -7.35, 20.34], [0.02, -7.38, 20.34], [0.01, -9.22, 21.41], [1.61, -6.46, 21.4], [1.62, -8.3, 22.43], [-1.56, -8.26, 22.45], [2.95, -7.7, 24.3], [0.61, -3.35, 44.68], [2.96, -7.53, 44.67], [-0.91, -2.15, 44.0], [-2.71, -4.91, 43.95], [2.67, -5.62, 44.0], [1.16, -8.21, 43.95], [0.19, -4.71, 43.04], [4.35, -7.85, 43.05], [1.88, -5.3, 42.4], [0.68, -9.17, 42.5], [-1.64, -4.96, 42.5], [-0.78, -1.3, 42.41], [2.31, -9.52, 41.66], [-2.15, -6.54, 41.66], [-1.4, -3.78, 41.07], [0.49, -1.51, 41.09], [-0.46, -8.78, 41.07], [1.43, -6.5, 41.08], [0.56, -3.33, 39.88], [-2.94, -2.82, 39.88], [-0.52, -6.97, 39.87], [2.97, -7.48, 39.87], [-0.96, -2.37, 38.71], [-2.84, -4.67, 38.7], [2.92, -5.7, 38.69], [1.03, -7.99, 38.7], [0.03, -5.18, 38.02], [0.03, -10.72, 38.02], [1.75, -5.38, 37.29], [0.71, -9.14, 37.29], [-1.68, -4.98, 37.29], [-0.65, -1.23, 37.29], [2.43, -9.35, 36.56], [-2.37, -6.57, 36.56], [-1.37, -3.83, 35.88], [0.51, -1.54, 35.89], [-0.44, -8.83, 35.88], [1.44, -6.53, 35.87], [0.59, -3.36, 34.7], [-2.91, -2.85, 34.71], [-0.52, -7.0, 34.7], [2.99, -7.52, 34.7], [-0.96, -2.37, 33.54], [-2.84, -4.67, 33.52], [2.92, -5.7, 33.51], [1.03, -7.99, 33.52], [0.03, -5.18, 32.84], [0.03, -10.72, 32.84], [1.75, -5.38, 32.11], [0.71, -9.14, 32.12], [-1.68, -4.98, 32.12], [-0.65, -1.23, 32.12], [2.43, -9.35, 31.39], [-2.37, -6.57, 31.39], [-1.37, -3.83, 30.71], [0.51, -1.54, 30.72], [-0.44, -8.83, 30.71], [1.44, -6.53, 30.7], [0.6, -3.38, 29.53], [-2.9, -2.87, 29.54], [-0.52, -7.0, 29.53], [2.99, -7.51, 29.55], [-0.95, -2.37, 28.39], [-2.81, -4.71, 28.33], [2.91, -5.7, 28.33], [1.03, -7.92, 28.29], [0.05, -5.09, 27.72], [-0.06, -10.67, 27.8], [1.71, -5.41, 26.94], [0.66, -9.15, 26.99], [-1.65, -4.97, 26.91], [-0.63, -1.19, 27.02], [2.41, -9.53, 26.32], [-2.1, -6.69, 26.22], [-1.34, -3.97, 25.41], [0.64, -1.36, 25.72], [-0.21, -9.03, 25.38], [1.31, -6.35, 25.41], [-2.86, -2.7, 24.68], [-0.58, -7.12, 24.52]], "relaxed_positions_A": [[-1.5, -6.4, 6.52], [-0.01, -5.54, 8.0], [-3.19, -5.53, 7.92], [1.58, -4.62, 8.93], [-1.58, -4.6, 9.05], [-1.63, -6.48, 10.02], [0.02, -3.68, 10.01], [0.0, -3.69, 12.07], [-1.6, -6.47, 12.07], [0.0, -3.69, 14.14], [-1.6, -6.47, 14.14], [1.6, -2.77, 15.17], [0.0, -5.54, 15.17], [-1.6, -4.62, 16.2], [1.6, -4.62, 16.2], [1.6, -4.62, 18.26], [-1.6, -4.62, 18.26], [1.6, -4.62, 20.33], [-1.61, -4.61, 20.32], [-1.6, -6.45, 21.33], [-0.0, -3.72, 21.33], [-0.01, -5.55, 22.41], [1.57, -2.77, 22.38], [1.0, -4.22, 24.27], [-3.1, -3.63, 6.52], [-1.61, -2.77, 8.0], [0.01, -11.07, 7.92], [-0.02, -1.85, 8.93], [1.62, -10.14, 9.05], [-3.23, -3.71, 10.02], [3.22, -9.22, 10.01], [-1.6, -0.92, 12.07], [-3.2, -3.69, 12.07], [-1.6, -0.92, 14.14], [-3.2, -3.69, 14.14], [0.0, 0.0, 15.17], [-1.6, -2.77, 15.17], [-3.2, -1.85, 16.2], [0.0, -1.85, 16.2], [0.0, -1.85, 18.26], [-3.2, -1.85, 18.26], [-0.03, -1.86, 20.32], [1.59, -10.14, 20.32], [-3.23, -3.7, 21.28], [3.17, -9.19, 21.3], [-1.65, -2.77, 22.4], [-4.79, -2.77, 22.35], [-0.23, -1.83, 23.83], [0.1, -9.17, 6.52], [1.59, -8.31, 8.0], [-1.59, -8.3, 7.92], [3.18, -7.39, 8.93], [0.02, -7.37, 9.05], [-0.03, -9.25, 10.02], [1.62, -6.45, 10.01], [1.6, -6.47, 12.07], [0.0, -9.24, 12.07], [1.6, -6.47, 14.14], [0.0, -9.24, 14.14], [3.2, -5.54, 15.17], [1.6, -8.31, 15.17], [0.0, -7.39, 16.2], [3.2, -7.39, 16.2], [3.2, -7.39, 18.26], [0.0, -7.39, 18.26], [3.2, -7.34, 20.34], [0.02, -7.38, 20.34], [0.01, -9.21, 21.42], [1.61, -6.45, 21.42], [1.61, -8.29, 22.44], [-1.56, -8.26, 22.47], [2.96, -7.71, 24.32], [0.61, -3.37, 44.68], [2.96, -7.54, 44.67], [-0.91, -2.16, 44.0], [-2.7, -4.92, 43.95], [2.68, -5.63, 44.0], [1.17, -8.22, 43.95], [0.19, -4.72, 43.04], [4.35, -7.86, 43.05], [1.88, -5.32, 42.4], [0.68, -9.18, 42.5], [-1.63, -4.97, 42.5], [-0.78, -1.31, 42.41], [2.31, -9.53, 41.66], [-2.15, -6.56, 41.66], [-1.39, -3.8, 41.07], [0.49, -1.52, 41.09], [-0.45, -8.8, 41.07], [1.43, -6.51, 41.08], [0.57, -3.34, 39.88], [-2.93, -2.84, 39.88], [-0.52, -6.99, 39.87], [2.98, -7.5, 39.87], [-0.96, -2.38, 38.71], [-2.84, -4.68, 38.7], [2.92, -5.71, 38.69], [1.04, -8.0, 38.7], [0.04, -5.2, 38.02], [0.03, -10.74, 38.02], [1.75, -5.4, 37.29], [0.72, -9.15, 37.29], [-1.68, -5.0, 37.29], [-0.65, -1.24, 37.29], [2.44, -9.36, 36.56], [-2.36, -6.58, 36.56], [-1.36, -3.84, 35.88], [0.52, -1.55, 35.89], [-0.44, -8.84, 35.89], [1.44, -6.54, 35.87], [0.59, -3.37, 34.7], [-2.91, -2.86, 34.71], [-0.51, -7.02, 34.7], [2.99, -7.53, 34.7], [-0.96, -2.38, 33.54], [-2.84, -4.68, 33.52], [2.92, -5.71, 33.51], [1.04, -8.0, 33.52], [0.04, -5.2, 32.85], [0.03, -10.74, 32.85], [1.75, -5.4, 32.11], [0.72, -9.15, 32.12], [-1.68, -5.0, 32.12], [-0.65, -1.24, 32.12], [2.44, -9.36, 31.39], [-2.36, -6.58, 31.39], [-1.36, -3.84, 30.71], [0.52, -1.55, 30.72], [-0.44, -8.84, 30.71], [1.44, -6.54, 30.7], [0.6, -3.38, 29.53], [-2.89, -2.88, 29.54], [-0.51, -7.01, 29.52], [2.99, -7.52, 29.54], [-0.95, -2.39, 28.39], [-2.82, -4.72, 28.33], [2.92, -5.71, 28.32], [1.04, -7.93, 28.28], [0.05, -5.12, 27.72], [-0.05, -10.69, 27.79], [1.72, -5.42, 26.94], [0.66, -9.17, 26.98], [-1.65, -4.99, 26.91], [-0.62, -1.2, 27.02], [2.42, -9.54, 26.31], [-2.1, -6.7, 26.22], [-1.33, -3.98, 25.42], [0.65, -1.41, 25.73], [-0.21, -9.04, 25.38], [1.32, -6.37, 25.42], [-2.85, -2.73, 24.68], [-0.57, -7.13, 24.53]], "largest_force_eV_per_A": 0.044}, "notes_on_the_results": {"warnings": ["Alone, the slab of AgScO₂ has states deep in its gap, as a face that isn't fully reconstructed does. Its bare levels, the dipole and the work may therefore be far from a real surface's, and so may the line-up where the crystals hardly bond.", "BiGaO₃'s bare levels, and so the dipole, are those of its partly filled plane, and may be far from a real surface's. So may the line-up, where the crystals hardly bond.", "The joined cell has rearranged, moving an atom of Ag in AgScO₂ by 1.8 Å, and another search could end elsewhere.", "Alone, the slab of AgScO₂ has rearranged, moving an atom of Ag by 1.8 Å. Its bare levels are that slab's, and the work is measured against it."]}, "run_times": ["structure search with the learned potential PET-MAD and D3 (152 atoms): 504 s on 16 vCPUs (AMD EPYC).", "r²SCAN+rVV10 potentials and edges of a bulk crystal in our DFT code, 2 runs (4 to 20 atoms): 5 to 7 s each on 16 vCPUs (AMD EPYC).", "HSE06 band edges of a bulk crystal in our DFT code (4 atoms): 9 s on 16 vCPUs (AMD EPYC).", "HSE06 band edges of a bulk crystal in our DFT code (20 atoms): 26 s on 60 vCPUs (AMD EPYC).", "r²SCAN+rVV10 relaxation of a slab in our DFT code, 3 runs (72 to 152 atoms): 54 to 195 s each on 16 vCPUs (AMD EPYC).", "r²SCAN+rVV10 single point of a slab in our DFT code, 3 runs (72 to 152 atoms): 25 to 101 s each on 16 vCPUs (AMD EPYC)."]}